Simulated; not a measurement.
{"series": "Ir clusters on bare monoclinic ZrO₂(-111)", "what_changes": "the number of atoms", "about": "These values are gathered from the members' own records, and the series may have further members that aren't given here. A pair of members is compared in the methods that have both. The methods disagree on it if two put it in opposite orders, each by more than any stated margin, and it's otherwise too close to tell if one is within that margin. Signs are counted likewise. A percentage is null where the mean size is within the margin. Agreement between methods doesn't show that they're right.", "quantities": [{"quantity": "heaped less flat, for the whole cluster (positive if flat is lower), in eV", "methods_and_checks": ["Slab DFT in our DFT code, on the lowest flat and heaped clusters that a search with learned potentials and DFT found. Each semilocal method relaxed those, and any hybrid's or VASP's values are single points. A positive binding is a gain. One that breaks or much stretches a bond of the slab counts as reacted, and is used only where no other was found, or where most clusters react. A cluster is heaped if an atom sits on top of others, or stands over 1.2 Å above one and clearly further from the slab, so an upright one counts. Any other is called flat, and can be tilted, puckered or even three-dimensional. Either may be a saddle. This method missed our own marks against measurements. In r²SCAN+rVV10, dimers' binding on metals had a median error of 47% (0.09 eV; always guessing the measured median gives 34%), too strong in 6 of 14, with the right sign in 10 of 11 changes over 0.1 eV. Lone atoms' binding, nearly all on metals, had a median error of 26% (0.53 eV; always guessing the measured median gives 15%), too strong in 21 of 26, with the right sign in 48 of 62 changes over 0.1 eV. Whether the flat cluster of six is the lower gave the observed wetting in 50 of 59 pairs, and wrongly said 'wets' in 9 and 'does not wet' in 0, while guessing that metals alone are wetted gets 50. No nitride, silica or passivated face was among these. The search can miss a form's lowest cluster, and the slab, its mesh or a sheet's cell can be too small. A search of twice the effort from another seed, on 25 random pairs whose surface mostly stays intact, ended over 0.1 eV lower for 8 of 129 structures and as much higher for 1 (by at most 1.2 eV, or 11% of that one's binding against free atoms). It found 6 forms that the first hadn't, and missed 3. With a denser mesh (and a metal one layer thicker) or a wider sheet, the binding per atom of 12 clusters of four against free atoms moved by at most 0.09 eV (2%). Heaped less flat moved by at most 0.11 eV (10% of its mean size), but for one case whose new search missed the lowest heap, by 2.0 eV."], "members": [{"member": "2 atoms", "note": "Its own record lists doubts.", "r²SCAN+rVV10": 1.88, "PBEsol": 1.98, "rev-vdW-DF2": 1.74, "HSE06+D3(BJ)": 1.69}, {"member": "3 atoms", "note": "Its own record lists doubts.", "r²SCAN+rVV10": -0.67, "PBEsol": -0.81, "rev-vdW-DF2": -0.78}, {"member": "4 atoms", "note": "Its own record lists doubts.", "r²SCAN+rVV10": -0.27, "PBEsol": -0.64, "rev-vdW-DF2": -0.3, "HSE06+D3(BJ)": -0.59}, {"member": "5 atoms", "note": "Its flat form's atoms differ in height by 0.9 Å, so that form isn't a level layer. Its own record lists doubts.", "r²SCAN+rVV10": -0.54, "PBEsol": -0.88, "rev-vdW-DF2": -0.7}, {"member": "6 atoms", "note": "Its own record lists doubts.", "r²SCAN+rVV10": -0.11, "PBEsol": -0.4, "rev-vdW-DF2": -0.03, "HSE06+D3(BJ)": -0.6}], "agreement": {"margin": 0.05, "all methods": {"on_each_member's_sign": {"agree": 4, "disagree": 0, "too_close_to_tell": 1}, "on_each_pair's_order": {"agree": 8, "disagree": 1, "too_close_to_tell": 1}}, "PBEsol against r²SCAN+rVV10": {"on_each_member's_sign": {"agree": 5, "disagree": 0}, "on_each_pair's_order": {"agree": 9, "disagree": 1}, "mean_difference": -0.208, "mean_absolute_difference_as_percent_of_the_mean_size": 35.7, "mean_absolute_difference_in_changes_between_members_as_percent_of_their_mean_size": 20.6}, "rev-vdW-DF2 against r²SCAN+rVV10": {"on_each_member's_sign": {"agree": 4, "disagree": 0, "too_close_to_tell": 1}, "on_each_pair's_order": {"agree": 10, "disagree": 0}, "mean_difference": -0.072, "mean_absolute_difference_as_percent_of_the_mean_size": 15.0, "mean_absolute_difference_in_changes_between_members_as_percent_of_their_mean_size": 10.7}, "HSE06+D3(BJ) against r²SCAN+rVV10": {"on_each_member's_sign": {"agree": 3, "disagree": 0}, "on_each_pair's_order": {"agree": 2, "disagree": 0, "too_close_to_tell": 1}, "mean_difference": -0.333, "mean_absolute_difference_as_percent_of_the_mean_size": 44.2, "mean_absolute_difference_in_changes_between_members_as_percent_of_their_mean_size": 14.0}}}, {"quantity": "binding of the last atom, against a lone adatom, in eV", "methods_and_checks": ["Slab DFT in our DFT code, on the lowest flat and heaped clusters that a search with learned potentials and DFT found. Each semilocal method relaxed those, and any hybrid's or VASP's values are single points. A positive binding is a gain. One that breaks or much stretches a bond of the slab counts as reacted, and is used only where no other was found, or where most clusters react. A cluster is heaped if an atom sits on top of others, or stands over 1.2 Å above one and clearly further from the slab, so an upright one counts. Any other is called flat, and can be tilted, puckered or even three-dimensional. Either may be a saddle. This method missed our own marks against measurements. In r²SCAN+rVV10, dimers' binding on metals had a median error of 47% (0.09 eV; always guessing the measured median gives 34%), too strong in 6 of 14, with the right sign in 10 of 11 changes over 0.1 eV. Lone atoms' binding, nearly all on metals, had a median error of 26% (0.53 eV; always guessing the measured median gives 15%), too strong in 21 of 26, with the right sign in 48 of 62 changes over 0.1 eV. Whether the flat cluster of six is the lower gave the observed wetting in 50 of 59 pairs, and wrongly said 'wets' in 9 and 'does not wet' in 0, while guessing that metals alone are wetted gets 50. No nitride, silica or passivated face was among these. The search can miss a form's lowest cluster, and the slab, its mesh or a sheet's cell can be too small. A search of twice the effort from another seed, on 25 random pairs whose surface mostly stays intact, ended over 0.1 eV lower for 8 of 129 structures and as much higher for 1 (by at most 1.2 eV, or 11% of that one's binding against free atoms). It found 6 forms that the first hadn't, and missed 3. With a denser mesh (and a metal one layer thicker) or a wider sheet, the binding per atom of 12 clusters of four against free atoms moved by at most 0.09 eV (2%). Heaped less flat moved by at most 0.11 eV (10% of its mean size), but for one case whose new search missed the lowest heap, by 2.0 eV."], "members": [{"member": "2 atoms", "note": "Its own record lists doubts.", "r²SCAN+rVV10": 2.22, "PBEsol": 2.16, "rev-vdW-DF2": 2.24, "HSE06+D3(BJ)": 2.07}, {"member": "3 atoms", "note": "Its own record lists doubts.", "r²SCAN+rVV10": 2.56, "PBEsol": 2.79, "rev-vdW-DF2": 2.76}, {"member": "4 atoms", "note": "Its own record lists doubts.", "r²SCAN+rVV10": 2.48, "PBEsol": 2.69, "rev-vdW-DF2": 2.54}, {"member": "5 atoms", "note": "Its flat form's atoms differ in height by 0.9 Å, so that form isn't a level layer. Its own record lists doubts.", "r²SCAN+rVV10": 2.62, "PBEsol": 2.53, "rev-vdW-DF2": 2.59}, {"member": "6 atoms", "note": "Its own record lists doubts.", "r²SCAN+rVV10": 2.25, "PBEsol": 2.48, "rev-vdW-DF2": 2.35}], "agreement": {"margin": 0.05, "all methods": {"on_each_member's_sign": {"agree": 5, "disagree": 0}, "on_each_pair's_order": {"agree": 6, "disagree": 2, "too_close_to_tell": 2}}, "PBEsol against r²SCAN+rVV10": {"on_each_member's_sign": {"agree": 5, "disagree": 0}, "on_each_pair's_order": {"agree": 6, "disagree": 2, "too_close_to_tell": 2}, "mean_difference": 0.104, "mean_absolute_difference_as_percent_of_the_mean_size": 6.8, "mean_absolute_difference_in_changes_between_members_as_percent_of_their_mean_size": 83.8}, "rev-vdW-DF2 against r²SCAN+rVV10": {"on_each_member's_sign": {"agree": 5, "disagree": 0}, "on_each_pair's_order": {"agree": 7, "disagree": 1, "too_close_to_tell": 2}, "mean_difference": 0.07, "mean_absolute_difference_as_percent_of_the_mean_size": 3.4, "mean_absolute_difference_in_changes_between_members_as_percent_of_their_mean_size": 48.6}}}, {"quantity": "energy per atom over the bulk metal, in eV", "methods_and_checks": ["Slab DFT in our DFT code, on the lowest flat and heaped clusters that a search with learned potentials and DFT found. Each semilocal method relaxed those, and any hybrid's or VASP's values are single points. A positive binding is a gain. One that breaks or much stretches a bond of the slab counts as reacted, and is used only where no other was found, or where most clusters react. A cluster is heaped if an atom sits on top of others, or stands over 1.2 Å above one and clearly further from the slab, so an upright one counts. Any other is called flat, and can be tilted, puckered or even three-dimensional. Either may be a saddle. This method missed our own marks against measurements. In r²SCAN+rVV10, dimers' binding on metals had a median error of 47% (0.09 eV; always guessing the measured median gives 34%), too strong in 6 of 14, with the right sign in 10 of 11 changes over 0.1 eV. Lone atoms' binding, nearly all on metals, had a median error of 26% (0.53 eV; always guessing the measured median gives 15%), too strong in 21 of 26, with the right sign in 48 of 62 changes over 0.1 eV. Whether the flat cluster of six is the lower gave the observed wetting in 50 of 59 pairs, and wrongly said 'wets' in 9 and 'does not wet' in 0, while guessing that metals alone are wetted gets 50. No nitride, silica or passivated face was among these. The search can miss a form's lowest cluster, and the slab, its mesh or a sheet's cell can be too small. A search of twice the effort from another seed, on 25 random pairs whose surface mostly stays intact, ended over 0.1 eV lower for 8 of 129 structures and as much higher for 1 (by at most 1.2 eV, or 11% of that one's binding against free atoms). It found 6 forms that the first hadn't, and missed 3. With a denser mesh (and a metal one layer thicker) or a wider sheet, the binding per atom of 12 clusters of four against free atoms moved by at most 0.09 eV (2%). Heaped less flat moved by at most 0.11 eV (10% of its mean size), but for one case whose new search missed the lowest heap, by 2.0 eV."], "members": [{"member": "2 atoms", "note": "Its own record lists doubts.", "r²SCAN+rVV10": 3.36, "PBEsol": 3.5, "rev-vdW-DF2": 3.31}, {"member": "3 atoms", "note": "Its own record lists doubts.", "r²SCAN+rVV10": 2.87, "PBEsol": 2.93, "rev-vdW-DF2": 2.77}, {"member": "4 atoms", "note": "Its own record lists doubts.", "r²SCAN+rVV10": 2.65, "PBEsol": 2.67, "rev-vdW-DF2": 2.55}, {"member": "5 atoms", "note": "Its flat form's atoms differ in height by 0.9 Å, so that form isn't a level layer. Its own record lists doubts.", "r²SCAN+rVV10": 2.49, "PBEsol": 2.55, "rev-vdW-DF2": 2.41}, {"member": "6 atoms", "note": "Its own record lists doubts.", "r²SCAN+rVV10": 2.44, "PBEsol": 2.47, "rev-vdW-DF2": 2.36}], "agreement": {"margin": 0.04, "all methods": {"on_each_member's_sign": {"agree": 5, "disagree": 0}, "on_each_pair's_order": {"agree": 10, "disagree": 0}}, "PBEsol against r²SCAN+rVV10": {"on_each_member's_sign": {"agree": 5, "disagree": 0}, "on_each_pair's_order": {"agree": 10, "disagree": 0}, "mean_difference": 0.062, "mean_absolute_difference_as_percent_of_the_mean_size": 2.2, "mean_absolute_difference_in_changes_between_members_as_percent_of_their_mean_size": 12.2}, "rev-vdW-DF2 against r²SCAN+rVV10": {"on_each_member's_sign": {"agree": 5, "disagree": 0}, "on_each_pair's_order": {"agree": 10, "disagree": 0}, "mean_difference": -0.082, "mean_absolute_difference_as_percent_of_the_mean_size": 3.0, "mean_absolute_difference_in_changes_between_members_as_percent_of_their_mean_size": 5.4}}}]}